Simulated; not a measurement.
{"formula": "Y4GeO8", "space_group": "Pnma", "property": "orbital make-up of the electronic states", "method": {"name": "r²SCAN, with Löwdin's projections of the states", "program": "our DFT code", "known_error": "In our tests on 61 crystals, our DFT code and VASP agreed within 0.05 eV on a centre and 1 point on a share nine times in ten, but another choice of orbitals often changes a share by 10 to 60% of itself, and typically moves a centre by 0.1 eV, or by 0.3 for an early metal's d and 0.7 for a metal's p."}, "notes": ["Our DFT code projects the states on free atoms' orbitals, made orthogonal by Löwdin's method, and our own script averages over energy, so counts and shares are approximate.", "A shell's centre is the mean energy of the middle 80% of its filled states, over all its element's atoms, and its marks are the means around their 10% and 90% points. Its count includes its share of the bonds, so a formally empty shell has one too.", "What a shell has below the lowest energy that is counted, as in the 2s bands of N, O and F, is left out, so its count can be short.", "Energies are from the valence-band top, and states are counted down to −12 eV, or −17 for Ge 4s. A shell may have gaps between its marks, so its centre is a mean and needn't be a level. Weight in a distant band can pull a mark far out, and the centre too.", "The shares of the highest filled and the lowest empty state are means over any states that are degenerate with them. Those within 0.3 eV can differ, since a flatter band nearby can outweigh that state.", "The d shell of Y is wide enough to take in part of the neighbours' states, so its weight in the filled states can be too high.", "The remaining notes are on the crystal's structure and ground state.", "The gap in r²SCAN is typically 20 to 30% too narrow, by our tests."], "caution": "Some of these results are doubtful; see the notes after them.", "values": {"filled_shells": {"Y 4d": {"electrons_per_atom": 1.2, "centre_eV": -2.45, "lower_mark_eV": -4.1, "upper_mark_eV": -1.1}, "Ge 4s": {"electrons_per_atom": 0.5, "centre_eV": -7.19, "lower_mark_eV": -7.2, "upper_mark_eV": -6.5}, "Ge 4p": {"electrons_per_atom": 1.0, "centre_eV": -4.39, "lower_mark_eV": -4.9, "upper_mark_eV": -2.9}, "O 2p": {"electrons_per_atom": 5.0, "centre_eV": -2.12, "lower_mark_eV": -4.3, "upper_mark_eV": -0.7}}, "shares_within_0.3_eV_of_the_valence_band_top_percent": {"O 2p": 93, "Y 4d": 4, "the rest": 3}, "shares_within_0.3_eV_of_the_conduction_band_bottom_percent": {"Ge 4s": 18, "O 2p": 15, "Y 4d": 5, "Ge 4p": 3, "the rest": 60}, "shares_of_the_highest_filled_state_percent": {"O 2p": 94, "Y 4d": 3, "the rest": 2}, "shares_of_the_lowest_empty_state_percent": {"Ge 4s": 17, "O 2p": 12, "Y 4d": 3, "Ge 4p": 2, "the rest": 65}}, "structure": {"cell": {"a": 18.201, "b": 7.098, "c": 5.438}, "sites": [["Y", "4c", 0.0202, 0.25, 0.0251], ["Y", "4c", 0.2157, 0.25, 0.0289], ["Y", "8d", 0.0975, 0.0067, 0.531], ["Ge", "4c", 0.3205, 0.25, 0.491], ["O", "4c", 0.1215, 0.25, 0.2767], ["O", "4c", 0.1214, 0.25, 0.7764], ["O", "4c", 0.3356, 0.25, 0.8132], ["O", "4c", 0.4016, 0.25, 0.3114], ["O", "8d", 0.0095, 0.5258, 0.2575], ["O", "8d", 0.2261, 0.5557, 0.8645]], "relaxed_in": "r²SCAN", "starting_structure": "a guess, made by putting other elements into another crystal's structure, and relaxing or resizing it with learned potentials"}, "ground_state": {"method": "r²SCAN", "program": "our DFT code", "energy_above_hull_meV_per_atom": 0, "magnetic_order": "none"}, "notes_on_the_results": {"notes": ["The rest of the states lies in shells that aren't named, such as most elements' outer s, or in no orbital, as between the atoms. At the conduction-band bottom it is so large that the named shells are a poor description. Most metals' empty p shells aren't projected on, so their neighbours' counts and shares take in part of that weight."]}, "run_times": {"this_property": ["Our DFT code, r²SCAN single point with density of states (52 atoms, 60 k-points, 240-point k-mesh for the density of states): 1.8 min on 16 vCPUs (AMD EPYC)."]}}